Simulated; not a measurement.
{"material": "P6₃/mmc Pm(0001) on Fm-3m CaF₂(111)", "family": "metals on semiconductors and insulators", "design": {"substrate": "CaF2", "film": "Pm", "fit": 1}, "method": "One abrupt interface between two stoichiometric slabs in vacuum, at 0 K, with the film strained to the substrate. Indices are on the axes of each space group's standard setting. Each crystal was relaxed beforehand in r²SCAN+rVV10 in VASP. The learned potential PET-MAD ranked its faces and endings, and with D3 chose the arrangement, and but for magnetic metals and some other magnets set the film's thinning and inner displacements and each slab's far face, which DFT holds as they are. r²SCAN+rVV10 in our DFT code (PAW, 480 eV, dipole correction) relaxed up to 6 Å on each side of the interface, and the same atoms of each slab alone, for up to three pairs of endings. The values are those of the pair with the highest work of separation less the cost of its two cuts, which is the potential's less what the bare slabs gain in DFT. Band edges are those of the unstrained bulk crystals in HSE06, plus any spin–orbit shift from r²SCAN in VASP, lined up by the atoms' potentials in each slab's middle, and followed to the interface along any field there.", "check_against_measurements": {"summary": "The barriers were compared with published measurements on 249 pairs, whatever face was measured and with a pair's two barriers related by its measured gap, and were 0.45 eV off for electrons and 0.53 for holes (root mean square), with the largest misses on wide gaps. Their differences between two substrates under one metal beat predicting none, though for electrons only narrowly without the gaps of over 5 eV, but those between two metals on one substrate didn't: they were 0.44 eV off against 0.38, though 70% of those measured at 0.2 eV or more had the right sign. The works were compared with those of 62 pairs, mostly from liquid drops on ceramics or glass and then raised by 28% (the median by which the solid metals' calculated surface energies exceed their liquids' measured surface tensions), and were 0.76 J/m² too high on average, most of all on nitrides, SiC and diamond, and their differences were worse than predicting none (1.04 against 0.54 J/m²). The dipole is unchecked. Where two metals' barriers were calculated to differ by 0.65 eV or more, the measured difference was typically a third of that, so a ranking of metals is the calculation's, and may not hold in real contacts. The 25 electron barriers that were calculated at 0.6 eV or less, with 1.5 eV or more for holes, were 0.5 eV too low on average. About a fifth of the library was added after this comparison: most of its magnets, ordered alloys and semimetals, every crystal of over 24 atoms, and those with Pr, Nd or a noble gas. Eleven electron barriers with those metals, seven of them Cr's, were then 0.77 eV off, or 0.43 without Cr on BN, which was 2.2 eV too low. Three more were stopped unfinished.", "properties": {"electron barrier": {"bar": "missed, with an error in a change of substrate of 0.63 eV, against a bar of 0.40 and 1.31 for predicting no change", "least_change_taken_as_resolved": "0.65 eV"}, "hole barrier": {"bar": "missed, with an error in a change of substrate of 0.80 eV, against a bar of 0.40 and 1.71 for predicting no change", "least_change_taken_as_resolved": "0.8 eV"}}, "failed": {"a barrier's change between two metals on one substrate": "an error of 0.44 eV, against a bar of 0.40 and 0.38 for predicting no change", "work of separation": "an error in a change of 1.04 J/m², against a bar of 0.45 and 0.54 for predicting no change"}}, "known_limit": "Against measurements of liquid metals on crystals with a gap, this method's works of separation did worse than predicting no change. They are those of ideal, clean faces, and can be many times the measured ones, above all on diamond, SiC and nitrides. Our DFT code often warns that a k-mesh, which is shifted off Γ, lacks the crystal's symmetry. For 107 bulk crystals with that warning, the HSE06 gaps were within 0.1 eV of VASP's. Its effect on the slabs is untested.", "warnings": ["The 4f electrons of Pm are held in the core, as for a trivalent atom, by pslibrary's PAW files with an added f projector that was set by agreement with VASP.", "Nothing tests how far the two crystals would react in time, or whether this interface could be grown. Other faces, endings or oxygen contents can give very different values."], "caution": "Some of these results are doubtful; see the notes after them.", "substrate": {"formula": "CaF2", "space_group": "Fm-3m", "lattice_lengths_A": [5.427, 5.427, 5.427], "face": "(111)", "cells_in_the_ending": 1, "outer_planes_before_relaxing": "F, Ca at 0.8 Å, F at 1.6 Å", "on_the_relaxed_bare_face": "each element's outermost atom lies at a depth of 0.0 Å for F and 0.8 Å for Ca", "hse06_gap_eV": 9.49, "r2scan_rvv10_gap_without_spin_orbit_coupling_eV": 7.94, "spin_orbit_coupling_included": false, "bare_ionisation_energy_eV": 9.65, "bare_electron_affinity_eV": 0.15}, "film": {"formula": "Pm", "space_group": "P6_3/mmc", "lattice_lengths_A": [3.66, 3.66, 11.747], "face": "(0001)", "cells_in_the_ending": 1, "outer_planes_before_relaxing": "Pm, Pm at 2.9 Å", "note": "The lattice lengths are the unstrained crystal's, and the bare levels the strained film's.", "bare_work_function_eV": 3.25}, "fit": "1 cell of Pm(0001) on 1 of CaF₂(111), with [2-1-10] along [10-1], in 12.8 Å² and 22 atoms; the film is strained by +4.8% and +4.8% in the plane and −4.4% along its normal", "values": {"electron_barrier_eV": 1.68, "hole_barrier_eV": 7.81, "work_of_separation_J_per_m2": 0.8, "shortest_distance_across_A": 2.44, "interface_dipole_eV": 1.41}, "standard_errors": {}, "definitions": {"electron_barrier_eV": "The substrate's conduction edge less the Fermi level.", "hole_barrier_eV": "The Fermi level less the substrate's valence edge.", "work_of_separation_J_per_m2": "The energy to part the interface into two relaxed slabs, with the film still strained.", "shortest_distance_across_A": "The shortest distance between an atom of the substrate and one of the film.", "interface_dipole_eV": "How far joining raises the film's levels against the substrate's, from where a common vacuum level puts them."}, "search": ["the learned potential PET-MAD, with D3's dispersion, relaxed 32 placings, and has a work of separation of 1.17 J/m² for this one", "CaF₂ ends, before relaxing and in one cell of its face, in F, Ca at 0.8 Å, F at 1.6 Å", "Pm ends, before relaxing and in one cell of its face, in Pm, Pm at 2.9 Å", "the potential has no spin, and was given La in place of Pm"], "other_endings": [], "bonding": "shortest distance across 2.44 Å (Pm–F, the film's atom first); contacts within 1.17 times their covalent radii and 0.7 Å of both atoms' shortest: Pm–F 7.8 per nm² at 2.44 Å", "structure": {"cell_A": [[3.837, 0.0, 0.0], [-1.919, 3.323, 0.0], [0.0, 0.0, 43.2]], "symbols": "F Ca F F Ca F F Ca F F Ca F F Ca F F Ca F Pm Pm Pm Pm", "substrate_atoms": 18, "positions_from_the_learned_potential_A": [[0.0, 0.0, 7.47], [1.92, 1.11, 8.28], [0.0, 2.22, 9.07], [1.92, 1.11, 10.62], [-0.0, 2.21, 11.4], [1.92, 3.32, 12.19], [0.0, 2.22, 13.76], [0.0, 0.0, 14.54], [1.92, 1.11, 15.33], [0.0, 0.0, 16.89], [1.92, 1.11, 17.68], [0.0, 2.22, 18.46], [1.92, 1.11, 20.09], [-0.0, 2.22, 20.76], [-0.0, 0.0, 21.66], [-0.0, 2.22, 23.24], [-0.0, 0.01, 23.93], [1.92, 1.12, 24.85], [0.99, 2.82, 35.73], [1.0, 0.59, 33.0], [1.0, 3.0, 30.01], [1.94, 1.11, 27.35]], "relaxed_positions_A": [[0.0, 0.0, 7.47], [1.92, 1.11, 8.28], [0.0, 2.22, 9.07], [1.92, 1.11, 10.62], [-0.0, 2.21, 11.4], [1.92, 3.32, 12.19], [0.0, 2.22, 13.76], [0.0, 0.0, 14.54], [1.92, 1.11, 15.33], [0.0, 0.0, 16.89], [1.92, 1.11, 17.68], [0.0, 2.22, 18.46], [1.92, 1.11, 20.02], [-0.0, 2.21, 20.8], [-0.0, -0.0, 21.58], [-0.0, 2.21, 23.14], [-0.01, -0.0, 23.93], [1.91, 1.11, 24.72], [1.08, 2.84, 35.74], [1.09, 0.62, 33.02], [1.16, 2.91, 30.18], [1.93, 1.11, 27.16]], "largest_force_eV_per_A": 0.029}, "notes_on_the_results": {"warnings": ["The joined cell has rearranged, moving an atom of Pm in Pm by 3.0 Å, and another search could end elsewhere.", "Alone, the slab of Pm has rearranged, moving an atom of Pm by 2.2 Å, much as in the joined cell. Its bare levels are that slab's, and the work is measured against it."]}, "run_times": ["structure search with the learned potential PET-MAD and D3 (22 atoms): 86 s on 16 vCPUs (AMD EPYC).", "r²SCAN+rVV10 potentials and edges of a bulk crystal in our DFT code (3 atoms): 9 s on 16 vCPUs (Intel Xeon).", "HSE06 band edges of a bulk crystal in our DFT code (3 atoms): 5 s on 16 vCPUs (Intel Xeon).", "r²SCAN+rVV10 relaxation of a slab in our DFT code, 2 runs (18 to 22 atoms): 30 to 150 s each on 16 vCPUs (AMD EPYC, Intel Xeon).", "r²SCAN+rVV10 single point of a slab in our DFT code, 2 runs (18 to 22 atoms): 15 to 79 s each on 16 vCPUs (AMD EPYC, Intel Xeon).", "r²SCAN+rVV10 relaxation of a slab in our DFT code (4 atoms): 54 s on 16 vCPUs (Intel Xeon).", "r²SCAN+rVV10 single point of a slab in our DFT code (4 atoms): 15 s on 16 vCPUs (AMD EPYC)."]}